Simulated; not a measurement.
{"property": "local vibrational modes of a defect", "host": "β-Si₃N₄", "formula": "Si3N4", "defect": "an interstitial C", "symbol": "C_i", "charge": "-1", "space_group_of_the_host": "P6_3/m", "series": ["Local modes of an interstitial atom in β-Si₃N₄", "Local modes of C_i in β-Si₃N₄, by charge", "Local modes of C_i(-1) across hosts"], "method": "Every value is calculated by DFT, and not measured, in the plane-wave PAW program VASP 6.6.1, and is in the meta-GGA r²SCAN unless it's under another method's name. The cell has 84 sites, on the lattice of r²SCAN in our DFT code, with one mean-value k-point, a cutoff of 500 eV and the PAW files C_GW_new, N_GW_new and Si. Its charge has a uniform background, and its forces no correction for that. Each run began with a rough one in PBEsol, from neutral atoms, whose mismatch in charge can set off a BRMIX warning there. The form and spin that it starts from were the lowest at this charge in HSE06, in a search of many sites, shapes and spins in our DFT code, in which this charge is stable for some Fermi levels. That leaves out states whose carrier spreads into the host's bands. Such a search misses a lower form in about 4% of cases. r²SCAN relaxed that start, and moved the light atom (C#1) by ±0.02 Å along three axes. The other force constants began as the perfect supercell's in r²SCAN, with guessed springs for new bonds. Those that a local mode needs were then calculated, by further moves along it, until at least 95% of it lay along calculated moves. That analysis is by our own code. To compare methods, the screened hybrid HSE06 and the GGAs PBEsol and RPBE were each set to relax the defect in that cell, and to move one light atom there along its stiffest axis. All keep that one lattice. Each method's own would change its values. There is no dispersion term, spin–orbit coupling, temperature or zero-point expansion of the lattice.", "lab_check": "For modes of heavier atoms, r²SCAN passed a check against 45 measured lines in semiconductors, with none in an oxide. It found no mode for one. Its harmonic values of the rest were 2.0% off on average and 9% at worst, and its changes between defects in one host were 8% off, with the right sign in 269 of the 270 that were over 3%. HSE06 was about 2% off, and PBEsol and RPBE 3 to 4% too low. Over both H and heavier atoms, 45 isotope shifts were 4.6% off. Most of the measured lines were read in abstracts, reviews and tables, and no mode in a gap of the host's bands was among them.", "known_error": "In 95 defects in oxides, nitrides and other crystals with wide gaps, a cell of about twice this size changed local modes by 0.5% on average and 2.6% at most, but for one that relaxed otherwise. A 2×2×2 k-mesh changed those of about 120 defects by 0.2% on average and 3% at most. Harder PAW files at 950 eV changed 115 defects' modes by 0.5% on average and 7% at most. Moving every atom changed three defects' by at most 0.2%. A mode near a band's edge can count as local in one cell and not in another, and one can be missed if it's weakly localised, above all in a gap, or if it lies mostly on a displaced neighbour. Under 1,000 cm⁻¹ HSE06's values, which come from its forces, are now and then rough. ", "definitions": "A local mode here lies outside the perfect crystal's phonon bands (over 1% above their top, or in a gap and 2.5% clear of them), and has at least 30% of its kinetic energy on the light atoms and their neighbours. The defect's other atoms may have modes of their own, which are given apart, and only where they were calculated and lie over 2% above the bands. The point group is that of the atoms within about 3 Å of the defect, to 0.05 Å. Modes that it makes degenerate are given as one, at their mean, since the cell's shape and its k-points can split them, and can lower the point group too. Wavenumbers are harmonic unless they're called anharmonic, and are for each element's commonest isotope. Whether a mode shows in infrared absorption or Raman scattering isn't calculated. A light atom's force constants and own wavenumbers are with every other atom held, along its three principal axes, and aren't lines of a spectrum. Its quartiles are those of the wavenumbers among which its kinetic energy along that axis is shared once all atoms move. Inside the host's bands these are rough, since they rest mostly on the perfect crystal's force constants, and are no sharp lines. A small v is a vacancy.", "notes": ["The added C has taken a site of N, and the atom between the sites is the N that it ousted."], "structure_in_r²SCAN": {"shape": "One N lies between the sites, with 1 C at 1.48 Å, 1 Si at 1.91 Å and 1 N at 2.48 Å. One C lies 0.34 Å from a 3-fold site of N, with 1 N at 1.48 Å and 3 Si at 1.84 to 1.85 Å. Those two atoms are 1.48 Å apart.", "point_group": "Cs", "atoms_Å": {"C#1": "0.000 0.000 0.000", "N#2": "1.467 0.189 -0.003", "Si#3": "-0.123 -1.835 0.000", "Si#4": "-0.385 0.948 -1.536", "Si#5": "-0.383 0.946 1.538"}, "largest_force_left_eV/Å": 0.006}, "electrons_in_r²SCAN": {"net_spin_μB": 1, "moments_in_the_atoms'_spheres_μB": {"N#2": 0.6}, "least_gap_within_one_spin_at_the_k_point_eV": 2.16, "energies_of_other_net_spins_above_it_unrelaxed_eV": {"3 μB": 4.51}}, "top_of_the_host's_phonon_bands_in_r²SCAN": "1121 cm⁻¹, from the force constants of a perfect cell of 168 sites. Those lack the long-range field of the longest longitudinal optical waves, which may lie higher, or in a gap. Without that field a gap among the optical bands can also close, and a mode in it then isn't listed.", "local_modes": "In r²SCAN none was found about C#1, whose motion is shared among the host's own modes, or only weakly localised.", "light_atoms_in_r²SCAN": [{"atom": "C#1", "neighbours_Å": {"N#2": 1.479, "Si#3": 1.839, "Si#4": 1.845, "Si#5": 1.846}, "principal_axes": [{"axis": "0.05 1.00 0.00", "force_constant_eV/Å²": 35.9, "own_wavenumber_cm⁻¹": 902, "quartiles_cm⁻¹": [900, 970, 980]}, {"axis": "0.00 0.00 -1.00", "force_constant_eV/Å²": 29.7, "own_wavenumber_cm⁻¹": 820, "quartiles_cm⁻¹": [850, 870, 890]}, {"axis": "1.00 -0.05 0.00", "force_constant_eV/Å²": 21.6, "own_wavenumber_cm⁻¹": 699, "quartiles_cm⁻¹": [300, 850, 870]}]}], "own_wavenumber_of_C#1_along_its_stiffest_axis": {"by_method_cm⁻¹": {"r²SCAN": 902, "HSE06": 904, "PBEsol": 884, "RPBE": 896}, "methods'_range_as_%_of_their_mean": 2.3}, "bonds_by_method_Å": {"C#1–N#2": {"r²SCAN": 1.479, "HSE06": 1.466, "PBEsol": 1.459, "RPBE": 1.479}}, "host_crystal": {"primitive_cell_Å": ["0.0000 0.0000 -2.9061", "3.8027 -6.5865 0.0000", "-7.6055 0.0000 0.0000"], "supercell_matrices": {"84 sites": [[2, 1, 0], [2, -1, -1], [-2, 0, -1]]}}, "run_times": ["r²SCAN relaxation, force constants and local modes, in VASP, in the small cell (85 atoms): 993 s on 16 vCPUs (AMD EPYC).", "HSE06 relaxation and displacements, in VASP, in the small cell (85 atoms): 1,147 s on 32 vCPUs (AMD EPYC).", "PBEsol relaxation and displacements, in VASP, in the small cell (85 atoms): 435 s on 16 vCPUs (AMD EPYC).", "RPBE relaxation and displacements, in VASP, in the small cell (85 atoms): 486 s on 16 vCPUs (AMD EPYC).", "r²SCAN single point at another spin, in VASP, in the small cell (85 atoms): 115 s on 16 vCPUs (AMD EPYC)."]}